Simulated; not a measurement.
{"material": "I-42d MgGeP₂(110) on I-42d MgGeAs₂(110)", "family": "junctions of semiconductors and insulators", "design": {"substrate": "MgGeAs2", "film": "MgGeP2", "fit": 1}, "method": "One abrupt interface between two stoichiometric slabs in vacuum, at 0 K, with the film strained to the substrate. Indices are on the axes of each space group's standard setting. Each crystal was relaxed beforehand in r²SCAN+rVV10 in VASP. The learned potential PET-MAD ranked its faces and endings, and with D3 chose the arrangement, and but for magnetic metals and some other magnets set the film's thinning and inner displacements and each slab's far face, which DFT holds as they are. r²SCAN+rVV10 in our DFT code (PAW, 480 eV, dipole correction) relaxed up to 6 Å on each side of the interface, and the same atoms of each slab alone, for up to three pairs of endings. The values are those of the pair with the highest work of separation less the cost of its two cuts, which is the potential's less what the bare slabs gain in DFT. Band edges are those of the unstrained bulk crystals in HSE06, plus any spin–orbit shift from r²SCAN in VASP, lined up by the atoms' potentials in each slab's middle, and followed to the interface along any field there.", "check_against_measurements": {"summary": "The valence offsets were compared with published measurements on 103 pairs, whatever face was measured, and the conduction offsets on 40, many of them derived from measured gaps. They were 0.91 and 0.93 eV off (root mean square). Half of the valence offsets were within 0.38 eV, but 19 missed by over 1 eV, and the worst by 3.9 eV. Sorted afterwards, those with a face that is said to be made neutral by a partly filled plane, or with a warning of a field, did no better than predicting no change, and those with a gap of over 6 eV were about 1.2 eV off. The work and the dipole are unchecked. About a fifth of the library was added after this comparison: most of its magnets, ordered alloys and semimetals, every crystal of over 24 atoms, and those with Pr, Nd or a noble gas.", "properties": {"valence offset": {"bar": "missed, with a mean error in a change of 0.92 eV, against a bar of 0.35 and 1.76 for predicting no change", "least_change_taken_as_resolved": "0.95 eV"}, "conduction offset": {"bar": "missed, with a mean error in a change of 0.70 eV, against a bar of 0.35 and 1.42 for predicting no change", "least_change_taken_as_resolved": "0.95 eV"}}}, "known_limit": "Our DFT code often warns that a k-mesh, which is shifted off Γ, lacks the crystal's symmetry. For 107 bulk crystals with that warning, the HSE06 gaps were within 0.1 eV of VASP's. Its effect on the slabs is untested.", "warnings": ["Nothing tests how far the two crystals would react in time, or whether this interface could be grown. Other faces, endings or oxygen contents can give very different values."], "substrate": {"formula": "MgGeAs2", "space_group": "I-42d", "lattice_lengths_A": [5.944, 5.944, 11.071], "face": "(110)", "cells_in_the_ending": 1, "outer_planes_before_relaxing": "MgGeAs₂, MgGeAs₂ at 2.2 Å", "on_the_relaxed_bare_face": "each element's outermost atom lies at a depth of 0.0 Å for As, 0.8 Å for Mg and 0.9 Å for Ge", "hse06_gap_eV": 1.51, "r2scan_rvv10_gap_without_spin_orbit_coupling_eV": 1.25, "spin_orbit_coupling_included": true, "bare_ionisation_energy_eV": 5.35, "bare_electron_affinity_eV": 3.84}, "film": {"formula": "MgGeP2", "space_group": "I-42d", "lattice_lengths_A": [5.746, 5.746, 10.588], "face": "(110)", "cells_in_the_ending": 1, "outer_planes_before_relaxing": "MgGeP₂, MgGeP₂ at 2.2 Å", "on_the_relaxed_bare_face": "each element's outermost atom lies at a depth of 0.0 Å for P, 0.7 Å for Mg and 0.8 Å for Ge", "note": "The lattice lengths are the unstrained crystal's, and the bare levels the strained film's.", "hse06_gap_eV": 2.09, "r2scan_rvv10_gap_without_spin_orbit_coupling_eV": 1.67, "spin_orbit_coupling_included": true, "bare_ionisation_energy_eV": 5.93, "bare_electron_affinity_eV": 3.85}, "fit": "1 cell of MgGeP₂(110) on 1 of MgGeAs₂(110), with [1-11] along [1-11], in 46.5 Å² and 80 atoms; the film is strained by +4.6% and +3.5% in the plane and −2.9% along its normal", "values": {"valence_offset_eV": -0.54, "conduction_offset_eV": 0.03, "work_of_separation_J_per_m2": 1.71, "shortest_distance_across_A": 2.34, "interface_dipole_eV": 0.04, "alignment": "between types I and II, as the two conduction edges are nearly level"}, "standard_errors": {}, "definitions": {"valence_offset_eV": "The film's valence edge less the substrate's.", "conduction_offset_eV": "The film's conduction edge less the substrate's.", "work_of_separation_J_per_m2": "The energy to part the interface into two relaxed slabs, with the film still strained.", "shortest_distance_across_A": "The shortest distance between an atom of the substrate and one of the film.", "interface_dipole_eV": "How far joining raises the film's levels against the substrate's, from where a common vacuum level puts them."}, "search": ["the learned potential PET-MAD, with D3's dispersion, relaxed 32 placings, and has a work of separation of 1.70 J/m² for this one", "MgGeAs₂ ends, before relaxing and in one cell of its face, in MgGeAs₂, MgGeAs₂ at 2.2 Å", "MgGeP₂ ends, before relaxing and in one cell of its face, in MgGeP₂, MgGeP₂ at 2.2 Å"], "other_endings": [], "bonding": "shortest distance across 2.34 Å (P–Ge, the film's atom first); contacts within 1.17 times their covalent radii and 0.7 Å of both atoms' shortest: P–Ge 2.1 per nm² at 2.34 Å, Ge–As 2.1 per nm² at 2.44 Å, P–Mg 2.1 per nm² at 2.54 Å, Mg–As 2.1 per nm² at 2.61 Å", "structure": {"cell_A": [[6.95, 0.0, 0.0], [-1.867, 6.695, 0.0], [0.0, 0.0, 53.76]], "symbols": "As Mg Ge As As Mg Ge As As Mg Ge As As Mg Ge As As Mg Ge As As Mg Ge As As Mg Ge As As Mg Ge As As Mg Ge As As Mg Ge As As Mg Ge As P Mg Ge P P Mg Ge P P Mg Ge P P Mg Ge P P Mg Ge P P Mg Ge P P Mg Ge P P Mg Ge P P Mg Ge P", "substrate_atoms": 44, "positions_from_the_learned_potential_A": [[2.47, 0.64, 7.08], [2.82, 3.09, 7.85], [-1.38, 6.54, 7.94], [5.22, 4.19, 7.45], [5.89, 0.88, 9.46], [3.42, 0.01, 9.47], [-0.91, 3.31, 9.57], [1.39, 4.11, 9.74], [4.88, 4.09, 11.59], [5.07, 6.69, 11.71], [2.56, 3.35, 11.72], [2.45, 0.91, 11.77], [1.5, 4.27, 13.7], [-0.93, 3.35, 13.8], [1.61, 6.7, 13.8], [5.79, 0.75, 13.91], [2.31, 0.75, 15.8], [2.54, 3.35, 15.91], [-1.87, 6.7, 15.91], [4.98, 4.27, 16.01], [5.91, 0.92, 17.9], [1.61, 6.7, 18.01], [-0.93, 3.35, 18.01], [1.38, 4.1, 18.11], [4.85, 4.1, 20.01], [-1.87, 6.7, 20.11], [2.54, 3.35, 20.11], [2.44, 0.92, 20.21], [1.5, 4.27, 22.11], [-0.93, 3.35, 22.21], [1.61, 6.7, 22.21], [5.79, 0.75, 22.32], [2.31, 0.75, 24.21], [2.55, 3.35, 24.32], [6.94, 0.0, 24.32], [4.99, 4.27, 24.42], [5.92, 0.91, 26.32], [1.61, 6.69, 26.42], [-0.92, 3.35, 26.43], [1.4, 4.09, 26.53], [4.88, 4.08, 28.43], [5.07, 6.68, 28.54], [2.55, 3.35, 28.55], [2.43, 0.91, 28.61], [5.86, 0.61, 46.68], [-0.64, 3.02, 46.02], [2.08, 6.53, 45.9], [1.69, 4.25, 46.35], [2.42, 0.92, 44.56], [-1.83, 6.61, 44.48], [2.59, 3.3, 44.41], [4.83, 4.05, 44.25], [1.36, 4.04, 42.52], [1.63, 6.63, 42.4], [-0.9, 3.29, 42.39], [5.93, 0.91, 42.33], [4.98, 4.27, 40.54], [2.58, 3.28, 40.43], [5.09, 6.65, 40.43], [2.27, 0.7, 40.33], [5.74, 0.7, 38.56], [-0.9, 3.28, 38.46], [1.62, 6.65, 38.46], [1.5, 4.27, 38.35], [2.44, 0.93, 36.59], [-1.83, 6.62, 36.48], [2.55, 3.3, 36.48], [4.81, 4.04, 36.38], [1.36, 4.04, 34.61], [1.67, 6.63, 34.52], [-0.91, 3.3, 34.52], [5.92, 0.93, 34.41], [5.0, 4.27, 32.64], [2.61, 3.26, 32.53], [-1.86, 6.66, 32.53], [2.27, 0.69, 32.44], [5.75, 0.68, 30.66], [-0.85, 3.25, 30.59], [1.63, 6.63, 30.59], [1.52, 4.27, 30.44]], "relaxed_positions_A": [[2.47, 0.64, 7.08], [2.82, 3.09, 7.85], [-1.38, 6.54, 7.94], [5.22, 4.19, 7.45], [5.89, 0.88, 9.46], [3.42, 0.01, 9.47], [-0.91, 3.31, 9.57], [1.39, 4.11, 9.74], [4.88, 4.09, 11.59], [5.07, 6.69, 11.71], [2.56, 3.35, 11.72], [2.45, 0.91, 11.77], [1.5, 4.27, 13.7], [-0.93, 3.35, 13.8], [1.61, 6.7, 13.8], [5.79, 0.75, 13.91], [2.31, 0.75, 15.8], [2.54, 3.35, 15.91], [-1.87, 6.7, 15.91], [4.98, 4.27, 16.01], [5.91, 0.92, 17.9], [1.61, 6.7, 18.01], [-0.93, 3.35, 18.01], [1.38, 4.1, 18.11], [4.85, 4.1, 20.01], [-1.87, 6.7, 20.11], [2.54, 3.35, 20.11], [2.44, 0.92, 20.21], [1.5, 4.27, 22.11], [-0.93, 3.35, 22.21], [1.61, 6.7, 22.21], [5.79, 0.75, 22.32], [2.31, 0.75, 24.2], [2.54, 3.35, 24.32], [6.95, -0.0, 24.31], [4.98, 4.26, 24.42], [5.92, 0.92, 26.31], [1.61, 6.7, 26.41], [-0.93, 3.35, 26.42], [1.38, 4.1, 26.54], [4.87, 4.09, 28.43], [5.06, 6.69, 28.54], [2.55, 3.36, 28.55], [2.43, 0.92, 28.61], [5.87, 0.61, 46.68], [-0.62, 3.02, 46.02], [2.1, 6.52, 45.9], [1.71, 4.25, 46.35], [2.43, 0.92, 44.56], [-1.82, 6.61, 44.48], [2.6, 3.29, 44.41], [4.85, 4.05, 44.25], [1.38, 4.04, 42.52], [1.65, 6.62, 42.4], [-0.88, 3.29, 42.39], [5.95, 0.91, 42.33], [5.0, 4.27, 40.54], [2.6, 3.27, 40.43], [5.11, 6.64, 40.43], [2.28, 0.69, 40.32], [5.76, 0.69, 38.56], [-0.88, 3.27, 38.46], [1.64, 6.64, 38.46], [1.52, 4.27, 38.35], [2.46, 0.92, 36.59], [-1.81, 6.62, 36.48], [2.57, 3.3, 36.48], [4.83, 4.04, 36.38], [1.35, 4.04, 34.61], [1.67, 6.62, 34.51], [-0.91, 3.3, 34.51], [5.93, 0.92, 34.4], [5.0, 4.27, 32.64], [2.61, 3.26, 32.52], [-1.84, 6.64, 32.53], [2.27, 0.69, 32.44], [5.74, 0.7, 30.68], [-0.84, 3.26, 30.58], [1.63, 6.63, 30.58], [1.53, 4.27, 30.45]], "largest_force_eV_per_A": 0.021}, "run_times": ["structure search with the learned potential PET-MAD and D3 (80 atoms): 149 s on 16 vCPUs (AMD EPYC).", "r²SCAN+rVV10 potentials and edges of a bulk crystal in our DFT code, 2 runs (8 atoms): 5 to 6 s each on 16 vCPUs (AMD EPYC).", "HSE06 band edges of a bulk crystal in our DFT code, 2 runs (8 atoms): 10 to 21 s each on 16 vCPUs (AMD EPYC).", "r²SCAN+rVV10 relaxation of a slab in our DFT code, 3 runs (36 to 80 atoms): 89 to 232 s each on 16 vCPUs (Intel Xeon).", "r²SCAN+rVV10 single point of a slab in our DFT code, 3 runs (36 to 80 atoms): 33 to 63 s each on 16 vCPUs (AMD EPYC, Intel Xeon)."]}